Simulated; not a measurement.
{"formula": "Ag6AtCl5", "space_group": "C2/m", "property": "band gap", "method": {"name": "HSE06, without phonons or spin–orbit coupling, but for the values that name the coupling", "program": "dft", "known_error": "We have no test against measurement on compounds of Po or At, and in our tests on 56 of Tl, Pb or Bi, HSE06 without spin–orbit coupling missed the measured gap by 0.5 eV on average, and was usually too wide."}, "notes": ["The change that spin–orbit coupling makes to the gap is from HSE06 made self-consistent with it.", "In our tests on 16 gaps under 4 eV, HSE06 with the coupling was 0.2 eV narrower than measured on average, and it can be 1 eV narrower in an ionic crystal.", "Coordinates of k are in the reciprocal axes of the conventional cell.", "The remaining notes are on the crystal's structure and ground state.", "Nearly all the compounds of At from which the hull is built are copies of like elements' compounds, so a missing competing phase is likelier than usual.", "Spin–orbit coupling, left out unless a result names it, is strong in At. In our r²SCAN tests it raised four astatides' formation energies by 0.2 eV per At atom, lowered KAtF₄'s by as much, and narrowed the astatides' gaps by up to 0.9 eV."], "values": {"band_gap_eV": 1.83, "gap_type": "indirect", "valence_top_at": "zone-boundary point k = (0, 1, 0)", "conduction_bottom_at": "Γ", "least_direct_gap_eV": 1.95, "least_direct_gap_at": "Γ", "band_gap_with_spin_orbit_eV": 1.54, "least_direct_gap_with_spin_orbit_eV": 1.64}, "structure": {"cell": {"a": 6.975, "b": 12.049, "c": 6.948, "beta": 109.34}, "sites": [["Ag", "4i", 0.2684, 0, 0.7386], ["Ag", "8j", 0.2364, 0.3217, 0.7436], ["At", "2a", 0, 0, 0], ["Cl", "2d", 0, 0.5, 0.5], ["Cl", "4g", 0, 0.3348, 0], ["Cl", "4h", 0, 0.169, 0.5]], "relaxed_in": "r²SCAN", "starting_structure": "a guess, made by putting other elements into another crystal's structure, with its cell estimated from like compounds, by learned potentials and a fit to DFT's volumes"}, "ground_state": {"method": "r²SCAN", "program": "dft", "energy_above_hull_meV_per_atom": 21, "band_gap_eV": 1.12, "band_gap_with_spin_orbit_eV": 0.92, "magnetic_order": "none"}, "notes_on_the_results": {"notes": ["The coupling changes the ground state's gap by at most a third, and on average narrows its direct gaps by under a third of the least one, so the bands are taken not to be inverted by it."]}, "run_times": {"this_property": ["HSE06 single point with band energies, 3 runs (12 atoms): from 30 s (4×4×4 k-mesh, bands at 2 k-points) to 2.3 min (36 k-points, bands at 4 k-points) on 16 vCPUs, summing to 3.4 min.", "HSE06+SOC single point (12 atoms, 36 k-points): 11 min on 16 vCPUs (Intel Xeon).", "Together these used 3.8 vCPU-hours."]}}